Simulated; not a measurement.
{"step": "CH3* → CH2* + H*", "face": "HfSi(210)", "method": "r²SCAN+rVV10 single points in two plane-wave PAW programs, our DFT code and VASP 6.6.1 (at 600 eV, mostly on its GW or hard potentials, with real-space projectors and from a rough start in RPBE), on a saddle and the minima on its two sides, as rev-vdW-DF2 made them from a learned potential's path. They share the slab of 48 atoms, the k-mesh and the smearing. Both values are without spin, so that they can be compared. rev-vdW-DF2 found no moment at the saddle, though r²SCAN may have a lower, magnetic state. The minima needn't be the lowest states of the reactants and products, and a star marks what is adsorbed. This tests the programs, and says nothing of the functional's own error.", "bonded": {"before": "C to 2 Hf and 1 Si; H to 1 Hf (×2)", "top": "C to 2 Hf and 1 Si; H to 1 Hf (×2)", "after": "C to 2 Hf and 1 Si; H to 2 Hf; H to 1 Hf"}, "top_above_the_minimum_before_it_eV": {"our DFT code": 0.909, "VASP": 0.902, "difference": "0.007 eV, 0.8% of their mean size"}, "top_above_the_minimum_after_it_eV": {"our DFT code": 1.037, "VASP": 1.043, "difference": "0.006 eV, 0.6% of their mean size"}, "run_times": ["r²SCAN+rVV10 single point on a slab in our DFT code, with a search for lower electronic states, 3 runs (52 atoms): 87 to 194 s each on 16 vCPUs (AMD EPYC, Intel Xeon)."]}